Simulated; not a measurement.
{"series": "Reactions with Si2H6 in the gas: oxidative addition, by its Si–SiH3", "what_changes": "the precursor, which may be a fragment of one or the product of its earlier exchanges, and may never have been made", "about": "These values are gathered from the members' own records, and the series may have further members that aren't given here. A pair of members is compared in the methods that have both. The methods disagree on it if two put it in opposite orders, each by more than any stated margin, and it's otherwise too close to tell if one is within that margin. Signs are counted likewise. A percentage is null where the mean size is within the margin. Agreement between methods doesn't show that they're right.", "quantities": [{"quantity": "the reaction's enthalpy at 298 K, in kJ/mol", "methods_and_checks": ["Single points in def2-TZVPD in PySCF, on ωB97X-D3(BJ) structures (or in a few cases ωB97X-V's) that the learned potential OrbMol-v2 proposed, with harmonic thermal terms. Each is one reaction of free molecules in the gas, which was listed by rule, and the pair may react faster in another way. Against measurements on small molecules, ωB97M-V missed three of our five marks. Its reaction enthalpies are off by 7 kJ/mol on average (8%) in 27 cases with no transition metal, which passed, and by 20 (24%) in 14 with one, which missed. Its 16 rates of abstraction are off threefold on average, which passed. Its 12 other rates are off twentyfold, and their changes between like cases by 106%, which missed. The worst are its only two of transition metals: Ti(NMe2)4 with NH3 is ten million times too slow, for no known reason, and Fe(CO)4 with H2, which changes spin, 20,000 times too fast. Its 20 activation energies are off by 7 kJ/mol (42%), which missed. In that order CCSD(T), which lacks that Ti case, is off by 6%, 16%, elevenfold, eightfold and 21%. Four more cases have no calculated rate. Nearly all the rates are of silanes and germanes, and none is of Mo, W, Ru, Rh or Ir, nor of an exchange between centres, a silylation, an addition to an oxo or a transfer of O."], "members": [{"member": "Co(CH2CHCH2)(CO)2 + Si2H6 → Co(CH2CHCH2)(SiH3)2(CO)2", "note": "Its own record has doubts.", "ωB97M-V": -67.6, "PW6B95-D3(BJ)": -53.8, "PBE0-D3(BJ)": -61.0, "r²SCAN-D4": -73.8}, {"member": "Co(CO)2(NO) + Si2H6 → Co(SiH3)2(CO)2(NO)", "note": "Its own record has doubts.", "ωB97M-V": -66.6, "PW6B95-D3(BJ)": -67.9, "PBE0-D3(BJ)": -82.9, "r²SCAN-D4": -128.2}, {"member": "Co(CO)3 + Si2H6 → Co(SiH3)2(CO)3", "note": "Its own record has doubts.", "ωB97M-V": -73.7, "PW6B95-D3(BJ)": -64.5, "PBE0-D3(BJ)": -72.3, "r²SCAN-D4": -88.4}, {"member": "CoCp(CO) + Si2H6 → Co(SiH3)2Cp(CO) (Cp is cyclopentadienyl, C5H5) (CoCp(CO) as a triplet)", "ωB97M-V": -110.2, "PW6B95-D3(BJ)": -101.1, "PBE0-D3(BJ)": -107.9, "r²SCAN-D4": -163.7}, {"member": "CoH(PF3)3 + Si2H6 → CoH(SiH3)2(PF3)3", "note": "Its own record has doubts.", "ωB97M-V": -153.3, "PW6B95-D3(BJ)": -141.8, "PBE0-D3(BJ)": -150.3, "r²SCAN-D4": -164.9}, {"member": "Cu(acac) + Si2H6 → Cu(SiH3)2(acac) (acac is acetylacetonate, C5H7O2)", "note": "Its own record has doubts.", "ωB97M-V": -82.0, "PW6B95-D3(BJ)": -83.1, "PBE0-D3(BJ)": -89.8, "r²SCAN-D4": -127.8}, {"member": "Cu(hfac) + Si2H6 → Cu(SiH3)2(hfac) (hfac is hexafluoroacetylacetonate, C5HO2F6)", "note": "Its own record has doubts.", "ωB97M-V": -80.3, "PW6B95-D3(BJ)": -83.0, "PBE0-D3(BJ)": -88.8, "r²SCAN-D4": -124.5}, {"member": "CuCp + Si2H6 → Cu(SiH3)2Cp (Cp is cyclopentadienyl, C5H5)", "note": "Its own record has doubts.", "ωB97M-V": -108.1, "PW6B95-D3(BJ)": -113.5, "PBE0-D3(BJ)": -122.7, "r²SCAN-D4": -168.9}, {"member": "Ir(C2H4)(acac) + Si2H6 → Ir(C2H4)(SiH3)2(acac) (acac is acetylacetonate, C5H7O2)", "note": "Its own record has doubts.", "ωB97M-V": -274.9, "PW6B95-D3(BJ)": -269.3, "PBE0-D3(BJ)": -276.1, "r²SCAN-D4": -283.6}, {"member": "Ir(C2H4)Cp + Si2H6 → Ir(C2H4)(SiH3)2Cp (Cp is cyclopentadienyl, C5H5)", "ωB97M-V": -296.2, "PW6B95-D3(BJ)": -280.1, "PBE0-D3(BJ)": -289.1, "r²SCAN-D4": -286.7}, {"member": "Ir(CH2CHCH2)(CO)2 + Si2H6 → Ir(CH2CHCH2)(SiH3)2(CO)2", "note": "Its own record has doubts.", "ωB97M-V": -127.9, "PW6B95-D3(BJ)": -104.0, "PBE0-D3(BJ)": -113.9, "r²SCAN-D4": -104.7}, {"member": "Ir(CH2CHCH2)(CO)3 + Si2H6 → Ir(CH2CHCH2)(SiH3)2(CO)3", "note": "Its own record has doubts.", "ωB97M-V": -91.1, "PW6B95-D3(BJ)": -70.8, "PBE0-D3(BJ)": -73.6, "r²SCAN-D4": -63.9}, {"member": "Ir(EtCp) + Si2H6 → Ir(EtCp)(SiH3)2 (EtCp is ethylcyclopentadienyl, C7H9) (Ir(EtCp) as a triplet)", "note": "Its own record has doubts.", "ωB97M-V": -356.4, "PW6B95-D3(BJ)": -354.3, "PBE0-D3(BJ)": -356.5, "r²SCAN-D4": -356.7}, {"member": "Ir(EtCp)(CO) + Si2H6 → Ir(EtCp)(SiH3)2(CO) (EtCp is ethylcyclopentadienyl, C7H9) (Ir(EtCp)(CO) as a triplet)", "note": "Its own record has doubts.", "ωB97M-V": -354.8, "PW6B95-D3(BJ)": -343.0, "PBE0-D3(BJ)": -347.0, "r²SCAN-D4": -335.6}, {"member": "Ir(Me-amd)(CO) + Si2H6 → Ir(Me-amd)(SiH3)2(CO) (Me-amd is N,N'-dimethylacetamidinate, C4H9N2)", "ωB97M-V": -288.4, "PW6B95-D3(BJ)": -277.7, "PBE0-D3(BJ)": -286.7, "r²SCAN-D4": -291.4}, {"member": "Ir(Me-amd)(CO)2 + Si2H6 → Ir(Me-amd)(SiH3)2(CO)2 (Me-amd is N,N'-dimethylacetamidinate, C4H9N2)", "note": "Its own record has doubts.", "ωB97M-V": -112.7, "PW6B95-D3(BJ)": -91.3, "PBE0-D3(BJ)": -98.7, "r²SCAN-D4": -92.5}, {"member": "Ir(MeCp) + Si2H6 → Ir(MeCp)(SiH3)2 (MeCp is methylcyclopentadienyl, C6H7) (Ir(MeCp) as a triplet)", "note": "Its own record has doubts.", "ωB97M-V": -355.7, "PW6B95-D3(BJ)": -352.1, "PBE0-D3(BJ)": -355.1, "r²SCAN-D4": -355.3}, {"member": "Ir(acac)(CO) + Si2H6 → Ir(SiH3)2(acac)(CO) (acac is acetylacetonate, C5H7O2)", "ωB97M-V": -291.9, "PW6B95-D3(BJ)": -282.8, "PBE0-D3(BJ)": -291.0, "r²SCAN-D4": -295.2}, {"member": "Ir(acac)(CO)2 + Si2H6 → Ir(SiH3)2(acac)(CO)2 (acac is acetylacetonate, C5H7O2)", "note": "Its own record has doubts.", "ωB97M-V": -80.2, "PW6B95-D3(BJ)": -56.1, "PBE0-D3(BJ)": -61.7, "r²SCAN-D4": -60.1}, {"member": "Ir(acac)(cod) + Si2H6 → Ir(SiH3)2(acac)(cod) (acac is acetylacetonate, C5H7O2) (cod is 1,5-cyclooctadiene, C8H12)", "note": "Its own record has doubts.", "ωB97M-V": -89.2, "PW6B95-D3(BJ)": -74.2, "PBE0-D3(BJ)": -71.5, "r²SCAN-D4": -73.4}, {"member": "Ir(hfac)(CO) + Si2H6 → Ir(SiH3)2(hfac)(CO) (hfac is hexafluoroacetylacetonate, C5HO2F6)", "ωB97M-V": -292.5, "PW6B95-D3(BJ)": -283.8, "PBE0-D3(BJ)": -291.3, "r²SCAN-D4": -295.3}, {"member": "Ir(hfac)(CO)2 + Si2H6 → Ir(SiH3)2(hfac)(CO)2 (hfac is hexafluoroacetylacetonate, C5HO2F6)", "note": "Its own record has doubts.", "ωB97M-V": -85.7, "PW6B95-D3(BJ)": -62.3, "PBE0-D3(BJ)": -67.7, "r²SCAN-D4": -66.7}, {"member": "IrCl(CO)2 + Si2H6 → Ir(SiH3)2Cl(CO)2", "ωB97M-V": -171.6, "PW6B95-D3(BJ)": -152.1, "PBE0-D3(BJ)": -153.3, "r²SCAN-D4": -146.5}, {"member": "IrCl(CO)3 + Si2H6 → Ir(SiH3)2Cl(CO)3", "note": "Its own record has doubts.", "ωB97M-V": -110.2, "PW6B95-D3(BJ)": -85.6, "PBE0-D3(BJ)": -96.4, "r²SCAN-D4": -89.3}, {"member": "IrCl3 + Si2H6 → Ir(SiH3)2Cl3 (IrCl3 as a triplet)", "note": "Its own record has doubts.", "ωB97M-V": -175.3, "PW6B95-D3(BJ)": -172.0, "PBE0-D3(BJ)": -165.3, "r²SCAN-D4": -157.3}, {"member": "IrCp + Si2H6 → Ir(SiH3)2Cp (Cp is cyclopentadienyl, C5H5) (IrCp as a triplet)", "note": "Its own record has doubts.", "ωB97M-V": -346.9, "PW6B95-D3(BJ)": -344.7, "PBE0-D3(BJ)": -348.0, "r²SCAN-D4": -350.9}, {"member": "IrCp(CO) + Si2H6 → Ir(SiH3)2Cp(CO) (Cp is cyclopentadienyl, C5H5) (IrCp(CO) as a triplet)", "note": "Its own record has doubts.", "ωB97M-V": -351.2, "PW6B95-D3(BJ)": -339.2, "PBE0-D3(BJ)": -344.9, "r²SCAN-D4": -335.6}, {"member": "IrH(CO)3 + Si2H6 → IrH(SiH3)2(CO)3", "note": "Its own record has doubts.", "ωB97M-V": -164.3, "PW6B95-D3(BJ)": -136.8, "PBE0-D3(BJ)": -150.7, "r²SCAN-D4": -143.7}, {"member": "IrH(PF3)3 + Si2H6 → IrH(SiH3)2(PF3)3", "note": "Its own record has doubts.", "ωB97M-V": -205.2, "PW6B95-D3(BJ)": -182.1, "PBE0-D3(BJ)": -195.9, "r²SCAN-D4": -186.6}, {"member": "Mo(C6H6)(CO)2 + Si2H6 → Mo(C6H6)(SiH3)2(CO)2 (C6H6 is benzene, C6H6)", "note": "Its own record has doubts.", "ωB97M-V": -178.7, "PW6B95-D3(BJ)": -171.5, "PBE0-D3(BJ)": -179.3, "r²SCAN-D4": -173.1}, {"member": "Mo(CH2CHCH2)Cp(CO) + Si2H6 → Mo(CH2CHCH2)(SiH3)2Cp(CO) (Cp is cyclopentadienyl, C5H5)", "note": "Its own record has doubts.", "ωB97M-V": -157.4, "PW6B95-D3(BJ)": -161.6, "PBE0-D3(BJ)": -165.7, "r²SCAN-D4": -153.5}, {"member": "Mo(CH2CHCHCH2)2 + Si2H6 → Mo(CH2CHCHCH2)2(SiH3)2 (Mo(CH2CHCHCH2)2 as a triplet)", "note": "Its own record has doubts.", "ωB97M-V": -157.2, "PW6B95-D3(BJ)": -167.1, "PBE0-D3(BJ)": -152.7, "r²SCAN-D4": -134.3}, {"member": "Mo(CO)5 + Si2H6 → Mo(SiH3)2(CO)5", "note": "Its own record has doubts.", "ωB97M-V": -74.0, "PW6B95-D3(BJ)": -63.9, "PBE0-D3(BJ)": -66.1, "r²SCAN-D4": -53.2}, {"member": "Mo(EtCp)2 + Si2H6 → Mo(EtCp)2(SiH3)2 (EtCp is ethylcyclopentadienyl, C7H9) (Mo(EtCp)2 as a triplet)", "note": "Its own record has doubts.", "ωB97M-V": -179.9, "PW6B95-D3(BJ)": -197.7, "PBE0-D3(BJ)": -182.9, "r²SCAN-D4": -169.3}, {"member": "MoBr4 + Si2H6 → Mo(SiH3)2Br4 (MoBr4 as a triplet)", "ωB97M-V": 110.8, "PW6B95-D3(BJ)": 86.6, "PBE0-D3(BJ)": 101.6, "r²SCAN-D4": 113.7}, {"member": "MoCl4 + Si2H6 → Mo(SiH3)2Cl4 (MoCl4 as a triplet)", "ωB97M-V": 108.7, "PW6B95-D3(BJ)": 92.0, "PBE0-D3(BJ)": 104.9, "r²SCAN-D4": 107.6}, {"member": "MoCp(CO)(NO) + Si2H6 → Mo(SiH3)2Cp(CO)(NO) (Cp is cyclopentadienyl, C5H5)", "ωB97M-V": -183.0, "PW6B95-D3(BJ)": -177.4, "PBE0-D3(BJ)": -186.5, "r²SCAN-D4": -181.5}, {"member": "MoCp2 + Si2H6 → Mo(SiH3)2Cp2 (Cp is cyclopentadienyl, C5H5) (MoCp2 as a triplet)", "note": "Its own record has doubts.", "ωB97M-V": -175.4, "PW6B95-D3(BJ)": -191.1, "PBE0-D3(BJ)": -180.5, "r²SCAN-D4": -169.8}, {"member": "MoHCp(CO)2 + Si2H6 → MoH(SiH3)2Cp(CO)2 (Cp is cyclopentadienyl, C5H5)", "note": "Its own record has doubts.", "ωB97M-V": -170.5, "PW6B95-D3(BJ)": -165.7, "PBE0-D3(BJ)": -171.2, "r²SCAN-D4": -155.2}, {"member": "MoI4 + Si2H6 → Mo(SiH3)2I4 (MoI4 as a triplet)", "note": "Its own record has doubts.", "ωB97M-V": 116.5, "PW6B95-D3(BJ)": 80.6, "PBE0-D3(BJ)": 98.4, "r²SCAN-D4": 123.0}, {"member": "NbCp(CO)3 + Si2H6 → Nb(SiH3)2Cp(CO)3 (Cp is cyclopentadienyl, C5H5)", "note": "Its own record has doubts.", "ωB97M-V": -139.3, "PW6B95-D3(BJ)": -136.6, "PBE0-D3(BJ)": -136.0, "r²SCAN-D4": -118.1}, {"member": "NbHCp2 + Si2H6 → NbH(SiH3)2Cp2 (Cp is cyclopentadienyl, C5H5) (NbHCp2 as a triplet)", "ωB97M-V": -157.5, "PW6B95-D3(BJ)": -175.7, "PBE0-D3(BJ)": -168.5, "r²SCAN-D4": -152.9}, {"member": "Ni(CO)3 + Si2H6 → Ni(SiH3)2(CO)3", "note": "Its own record has doubts.", "ωB97M-V": -28.1, "PW6B95-D3(BJ)": -20.0, "PBE0-D3(BJ)": -28.1, "r²SCAN-D4": -40.4}, {"member": "Ni(PF3)3 + Si2H6 → Ni(SiH3)2(PF3)3", "ωB97M-V": -73.3, "PW6B95-D3(BJ)": -64.6, "PBE0-D3(BJ)": -77.2, "r²SCAN-D4": -100.6}, {"member": "NiCl2 + Si2H6 → Ni(SiH3)2Cl2 (NiCl2 as a triplet)", "note": "Its own record has doubts.", "ωB97M-V": -19.7, "PW6B95-D3(BJ)": -20.3, "PBE0-D3(BJ)": -15.9, "r²SCAN-D4": -65.9}, {"member": "Pt(CH2CHCH2)2 + Si2H6 → Pt(CH2CHCH2)2(SiH3)2", "note": "Its own record has doubts.", "ωB97M-V": -78.4, "PW6B95-D3(BJ)": -64.3, "PBE0-D3(BJ)": -72.6, "r²SCAN-D4": -75.7}, {"member": "Pt(CH3)2 + Si2H6 → Pt(SiH3)2(CH3)2", "note": "Its own record has doubts.", "ωB97M-V": -165.2, "PW6B95-D3(BJ)": -154.6, "PBE0-D3(BJ)": -158.6, "r²SCAN-D4": -161.2}, {"member": "Pt(CH3)2(CO) + Si2H6 → Pt(SiH3)2(CH3)2(CO)", "note": "Its own record has doubts.", "ωB97M-V": -116.1, "PW6B95-D3(BJ)": -104.0, "PBE0-D3(BJ)": -111.6, "r²SCAN-D4": -111.9}, {"member": "Pt(CH3)2(CO)2 + Si2H6 → Pt(SiH3)2(CH3)2(CO)2", "note": "Its own record has doubts.", "ωB97M-V": -29.7, "PW6B95-D3(BJ)": -10.1, "PBE0-D3(BJ)": -16.0, "r²SCAN-D4": -9.7}, {"member": "Pt(CH3)2(cod) + Si2H6 → Pt(SiH3)2(CH3)2(cod) (cod is 1,5-cyclooctadiene, C8H12)", "note": "Its own record has doubts.", "ωB97M-V": -50.0, "PW6B95-D3(BJ)": -36.5, "PBE0-D3(BJ)": -36.4, "r²SCAN-D4": -28.3}, {"member": "Pt(PF3)3 + Si2H6 → Pt(SiH3)2(PF3)3", "note": "Its own record has doubts.", "ωB97M-V": -98.1, "PW6B95-D3(BJ)": -79.6, "PBE0-D3(BJ)": -96.1, "r²SCAN-D4": -95.5}, {"member": "Pt(acac)2 + Si2H6 → Pt(SiH3)2(acac)2 (acac is acetylacetonate, C5H7O2)", "note": "Its own record has doubts.", "ωB97M-V": -89.8, "PW6B95-D3(BJ)": -77.1, "PBE0-D3(BJ)": -85.5, "r²SCAN-D4": -102.7}, {"member": "PtCl2(CO) + Si2H6 → Pt(SiH3)2Cl2(CO)", "note": "Its own record has doubts.", "ωB97M-V": -175.2, "PW6B95-D3(BJ)": -167.7, "PBE0-D3(BJ)": -170.6, "r²SCAN-D4": -174.8}, {"member": "Rh(C2H4)(acac) + Si2H6 → Rh(C2H4)(SiH3)2(acac) (acac is acetylacetonate, C5H7O2)", "note": "Its own record has doubts.", "ωB97M-V": -184.2, "PW6B95-D3(BJ)": -182.6, "PBE0-D3(BJ)": -189.0, "r²SCAN-D4": -208.7}, {"member": "Rh(C2H4)2(acac) + Si2H6 → Rh(C2H4)2(SiH3)2(acac) (acac is acetylacetonate, C5H7O2)", "note": "Its own record has doubts.", "ωB97M-V": -59.7, "PW6B95-D3(BJ)": -50.7, "PBE0-D3(BJ)": -47.4, "r²SCAN-D4": -57.8}, {"member": "Rh(C2H4)Cp + Si2H6 → Rh(C2H4)(SiH3)2Cp (Cp is cyclopentadienyl, C5H5)", "ωB97M-V": -224.1, "PW6B95-D3(BJ)": -215.6, "PBE0-D3(BJ)": -224.4, "r²SCAN-D4": -233.5}, {"member": "Rh(CH2CHCH2)(CO) + Si2H6 → Rh(CH2CHCH2)(SiH3)2(CO)", "note": "Its own record has doubts.", "ωB97M-V": -178.1, "PW6B95-D3(BJ)": -168.3, "PBE0-D3(BJ)": -176.6, "r²SCAN-D4": -189.4}, {"member": "Rh(CH2CHCH2)(CO)2 + Si2H6 → Rh(CH2CHCH2)(SiH3)2(CO)2", "note": "Its own record has doubts.", "ωB97M-V": -69.5, "PW6B95-D3(BJ)": -53.3, "PBE0-D3(BJ)": -60.1, "r²SCAN-D4": -60.7}, {"member": "Rh(EtCp) + Si2H6 → Rh(EtCp)(SiH3)2 (EtCp is ethylcyclopentadienyl, C7H9) (Rh(EtCp) as a triplet)", "note": "Its own record has doubts.", "ωB97M-V": -217.5, "PW6B95-D3(BJ)": -221.1, "PBE0-D3(BJ)": -225.7, "r²SCAN-D4": -257.0}, {"member": "Rh(EtCp)(CO) + Si2H6 → Rh(EtCp)(SiH3)2(CO) (EtCp is ethylcyclopentadienyl, C7H9)", "ωB97M-V": -262.3, "PW6B95-D3(BJ)": -252.7, "PBE0-D3(BJ)": -263.1, "r²SCAN-D4": -271.2}, {"member": "Rh(Me-amd)(CO) + Si2H6 → Rh(Me-amd)(SiH3)2(CO) (Me-amd is N,N'-dimethylacetamidinate, C4H9N2)", "note": "Its own record has doubts.", "ωB97M-V": -206.6, "PW6B95-D3(BJ)": -201.2, "PBE0-D3(BJ)": -209.4, "r²SCAN-D4": -227.2}, {"member": "Rh(Me-amd)(CO)2 + Si2H6 → Rh(Me-amd)(SiH3)2(CO)2 (Me-amd is N,N'-dimethylacetamidinate, C4H9N2)", "note": "Its own record has doubts.", "ωB97M-V": -68.0, "PW6B95-D3(BJ)": -53.8, "PBE0-D3(BJ)": -57.4, "r²SCAN-D4": -58.8}, {"member": "Rh(MeCp) + Si2H6 → Rh(MeCp)(SiH3)2 (MeCp is methylcyclopentadienyl, C6H7) (Rh(MeCp) as a triplet)", "note": "Its own record has doubts.", "ωB97M-V": -215.6, "PW6B95-D3(BJ)": -216.7, "PBE0-D3(BJ)": -223.5, "r²SCAN-D4": -255.0}, {"member": "Rh(acac) + Si2H6 → Rh(SiH3)2(acac) (acac is acetylacetonate, C5H7O2) (Rh(acac) as a triplet)", "note": "Its own record has doubts.", "ωB97M-V": -218.7, "PW6B95-D3(BJ)": -229.1, "PBE0-D3(BJ)": -232.4, "r²SCAN-D4": -281.0}, {"member": "Rh(acac)(cod) + Si2H6 → Rh(SiH3)2(acac)(cod) (acac is acetylacetonate, C5H7O2) (cod is 1,5-cyclooctadiene, C8H12)", "note": "Its own record has doubts.", "ωB97M-V": -43.2, "PW6B95-D3(BJ)": -33.7, "PBE0-D3(BJ)": -26.8, "r²SCAN-D4": -34.5}, {"member": "Rh(hfac)(CO) + Si2H6 → Rh(SiH3)2(hfac)(CO) (hfac is hexafluoroacetylacetonate, C5HO2F6)", "note": "Its own record has doubts.", "ωB97M-V": -202.3, "PW6B95-D3(BJ)": -199.3, "PBE0-D3(BJ)": -208.2, "r²SCAN-D4": -228.7}, {"member": "Rh(hfac)(CO)2 + Si2H6 → Rh(SiH3)2(hfac)(CO)2 (hfac is hexafluoroacetylacetonate, C5HO2F6)", "note": "Its own record has doubts.", "ωB97M-V": -52.9, "PW6B95-D3(BJ)": -36.3, "PBE0-D3(BJ)": -40.8, "r²SCAN-D4": -49.4}, {"member": "RhCl(CO) + Si2H6 → Rh(SiH3)2Cl(CO) (RhCl(CO) as a triplet)", "ωB97M-V": -224.5, "PW6B95-D3(BJ)": -235.0, "PBE0-D3(BJ)": -236.1, "r²SCAN-D4": -270.6}, {"member": "RhCl(CO)2 + Si2H6 → Rh(SiH3)2Cl(CO)2", "note": "Its own record has doubts.", "ωB97M-V": -130.9, "PW6B95-D3(BJ)": -119.2, "PBE0-D3(BJ)": -120.2, "r²SCAN-D4": -123.6}, {"member": "RhCl(PF3)2 + Si2H6 → Rh(SiH3)2Cl(PF3)2", "note": "Its own record has doubts.", "ωB97M-V": -134.8, "PW6B95-D3(BJ)": -127.7, "PBE0-D3(BJ)": -131.2, "r²SCAN-D4": -133.4}, {"member": "RhCp + Si2H6 → Rh(SiH3)2Cp (Cp is cyclopentadienyl, C5H5) (RhCp as a triplet)", "note": "Its own record has doubts.", "ωB97M-V": -203.8, "PW6B95-D3(BJ)": -204.9, "PBE0-D3(BJ)": -212.0, "r²SCAN-D4": -244.2}, {"member": "RhCp(CO) + Si2H6 → Rh(SiH3)2Cp(CO) (Cp is cyclopentadienyl, C5H5)", "note": "Its own record has doubts.", "ωB97M-V": -261.3, "PW6B95-D3(BJ)": -251.9, "PBE0-D3(BJ)": -262.7, "r²SCAN-D4": -273.5}, {"member": "RhH(CO)3 + Si2H6 → RhH(SiH3)2(CO)3", "note": "Its own record has doubts.", "ωB97M-V": -108.6, "PW6B95-D3(BJ)": -88.1, "PBE0-D3(BJ)": -98.7, "r²SCAN-D4": -103.1}, {"member": "RhH(PF3)3 + Si2H6 → RhH(SiH3)2(PF3)3", "note": "Its own record has doubts.", "ωB97M-V": -139.2, "PW6B95-D3(BJ)": -123.2, "PBE0-D3(BJ)": -134.9, "r²SCAN-D4": -137.6}, {"member": "Ru(C2H5)Cp(CO) + Si2H6 → Ru(C2H5)(SiH3)2Cp(CO) (Cp is cyclopentadienyl, C5H5)", "note": "Its own record has doubts.", "ωB97M-V": -121.0, "PW6B95-D3(BJ)": -113.3, "PBE0-D3(BJ)": -116.9, "r²SCAN-D4": -112.6}, {"member": "Ru(CH2CHCH2)2 + Si2H6 → Ru(CH2CHCH2)2(SiH3)2", "note": "Its own record has doubts.", "ωB97M-V": -205.4, "PW6B95-D3(BJ)": -200.0, "PBE0-D3(BJ)": -203.2, "r²SCAN-D4": -204.1}, {"member": "Ru(CH2CHCHCH2)(CO)2 + Si2H6 → Ru(CH2CHCHCH2)(SiH3)2(CO)2", "note": "Its own record has doubts.", "ωB97M-V": -148.7, "PW6B95-D3(BJ)": -135.1, "PBE0-D3(BJ)": -140.5, "r²SCAN-D4": -129.1}, {"member": "Ru(CH3)Cp(CO) + Si2H6 → Ru(SiH3)2(CH3)Cp(CO) (Cp is cyclopentadienyl, C5H5)", "note": "Its own record has doubts.", "ωB97M-V": -188.5, "PW6B95-D3(BJ)": -179.0, "PBE0-D3(BJ)": -188.4, "r²SCAN-D4": -183.2}, {"member": "Ru(CO)3 + Si2H6 → Ru(SiH3)2(CO)3", "note": "Its own record has doubts.", "ωB97M-V": -211.9, "PW6B95-D3(BJ)": -195.0, "PBE0-D3(BJ)": -200.7, "r²SCAN-D4": -197.4}, {"member": "Ru(CO)4 + Si2H6 → Ru(SiH3)2(CO)4", "note": "Its own record has doubts.", "ωB97M-V": -199.5, "PW6B95-D3(BJ)": -168.6, "PBE0-D3(BJ)": -179.2, "r²SCAN-D4": -171.2}, {"member": "Ru(Me-amd)2(CO) + Si2H6 → Ru(Me-amd)2(SiH3)2(CO) (Me-amd is N,N'-dimethylacetamidinate, C4H9N2)", "note": "Its own record has doubts.", "ωB97M-V": -129.1, "PW6B95-D3(BJ)": -122.5, "PBE0-D3(BJ)": -123.3, "r²SCAN-D4": -125.5}, {"member": "Ru(acac)2(CO) + Si2H6 → Ru(SiH3)2(acac)2(CO) (acac is acetylacetonate, C5H7O2)", "note": "Its own record has doubts.", "ωB97M-V": -73.0, "PW6B95-D3(BJ)": -64.6, "PBE0-D3(BJ)": -62.1, "r²SCAN-D4": -72.9}, {"member": "Ru(chd)(CO)2 + Si2H6 → Ru(SiH3)2(chd)(CO)2 (chd is 1,3-cyclohexadiene, C6H8)", "note": "Its own record has doubts.", "ωB97M-V": -158.2, "PW6B95-D3(BJ)": -142.8, "PBE0-D3(BJ)": -150.6, "r²SCAN-D4": -141.3}, {"member": "Ru(cod)(CO)2 + Si2H6 → Ru(SiH3)2(cod)(CO)2 (cod is 1,5-cyclooctadiene, C8H12)", "note": "Its own record has doubts.", "ωB97M-V": -185.4, "PW6B95-D3(BJ)": -162.2, "PBE0-D3(BJ)": -164.0, "r²SCAN-D4": -145.5}, {"member": "Ru(dmbd)(CO)2 + Si2H6 → Ru(SiH3)2(dmbd)(CO)2 (dmbd is 2,3-dimethylbutadiene, C6H10)", "note": "Its own record has doubts.", "ωB97M-V": -153.9, "PW6B95-D3(BJ)": -139.0, "PBE0-D3(BJ)": -145.0, "r²SCAN-D4": -133.6}, {"member": "Ru(tmm)(CO)2 + Si2H6 → Ru(SiH3)2(tmm)(CO)2 (tmm is trimethylenemethane, C4H6)", "note": "Its own record has doubts.", "ωB97M-V": -140.7, "PW6B95-D3(BJ)": -127.8, "PBE0-D3(BJ)": -136.0, "r²SCAN-D4": -126.3}, {"member": "RuCl2(CO)2 + Si2H6 → Ru(SiH3)2Cl2(CO)2", "note": "Its own record has doubts.", "ωB97M-V": -100.4, "PW6B95-D3(BJ)": -96.7, "PBE0-D3(BJ)": -98.9, "r²SCAN-D4": -105.3}, {"member": "RuH2(PF3)3 + Si2H6 → RuH2(SiH3)2(PF3)3", "note": "Its own record has doubts.", "ωB97M-V": -155.2, "PW6B95-D3(BJ)": -142.8, "PBE0-D3(BJ)": -151.3, "r²SCAN-D4": -147.3}, {"member": "TaHCp2 + Si2H6 → TaH(SiH3)2Cp2 (Cp is cyclopentadienyl, C5H5) (TaHCp2 as a triplet)", "note": "Its own record has doubts.", "ωB97M-V": -177.9, "PW6B95-D3(BJ)": -194.7, "PBE0-D3(BJ)": -185.0, "r²SCAN-D4": -164.0}, {"member": "W(CO)5 + Si2H6 → W(SiH3)2(CO)5", "note": "Its own record has doubts.", "ωB97M-V": -101.9, "PW6B95-D3(BJ)": -87.8, "PBE0-D3(BJ)": -89.4, "r²SCAN-D4": -72.3}, {"member": "WCp2 + Si2H6 → W(SiH3)2Cp2 (Cp is cyclopentadienyl, C5H5) (WCp2 as a triplet)", "note": "Its own record has doubts.", "ωB97M-V": -224.9, "PW6B95-D3(BJ)": -239.2, "PBE0-D3(BJ)": -226.7, "r²SCAN-D4": -208.0}], "agreement": {"margin": 4.0, "all methods": {"on_each_member's_sign": {"agree": 91, "disagree": 0}, "on_each_pair's_order": {"agree": 3619, "disagree": 260, "too_close_to_tell": 216}}, "PW6B95-D3(BJ) against ωB97M-V": {"on_each_member's_sign": {"agree": 91, "disagree": 0}, "on_each_pair's_order": {"agree": 3824, "disagree": 74, "too_close_to_tell": 197}, "mean_difference": 7.25, "mean_absolute_difference_as_percent_of_the_mean_size": 7.6, "mean_absolute_difference_in_changes_between_members_as_percent_of_their_mean_size": 12.6}, "PBE0-D3(BJ) against ωB97M-V": {"on_each_member's_sign": {"agree": 91, "disagree": 0}, "on_each_pair's_order": {"agree": 3854, "disagree": 53, "too_close_to_tell": 188}, "mean_difference": 3.31, "mean_absolute_difference_as_percent_of_the_mean_size": 4.8, "mean_absolute_difference_in_changes_between_members_as_percent_of_their_mean_size": 9.8}, "r²SCAN-D4 against ωB97M-V": {"on_each_member's_sign": {"agree": 91, "disagree": 0}, "on_each_pair's_order": {"agree": 3681, "disagree": 207, "too_close_to_tell": 207}, "mean_difference": -0.297, "mean_absolute_difference_as_percent_of_the_mean_size": 10.5, "mean_absolute_difference_in_changes_between_members_as_percent_of_their_mean_size": 23.3}}}, {"quantity": "the enthalpy of the fastest path's highest saddle over the free reactants at 298 K, in kJ/mol", "methods_and_checks": ["Single points in def2-TZVPD in PySCF, on ωB97X-D3(BJ) structures (or in a few cases ωB97X-V's) that the learned potential OrbMol-v2 proposed, with harmonic thermal terms. Each is one reaction of free molecules in the gas, which was listed by rule, and the pair may react faster in another way. Against measurements on small molecules, ωB97M-V missed three of our five marks. Its reaction enthalpies are off by 7 kJ/mol on average (8%) in 27 cases with no transition metal, which passed, and by 20 (24%) in 14 with one, which missed. Its 16 rates of abstraction are off threefold on average, which passed. Its 12 other rates are off twentyfold, and their changes between like cases by 106%, which missed. The worst are its only two of transition metals: Ti(NMe2)4 with NH3 is ten million times too slow, for no known reason, and Fe(CO)4 with H2, which changes spin, 20,000 times too fast. Its 20 activation energies are off by 7 kJ/mol (42%), which missed. In that order CCSD(T), which lacks that Ti case, is off by 6%, 16%, elevenfold, eightfold and 21%. Four more cases have no calculated rate. Nearly all the rates are of silanes and germanes, and none is of Mo, W, Ru, Rh or Ir, nor of an exchange between centres, a silylation, an addition to an oxo or a transfer of O."], "members": [{"member": "Co(CH2CHCH2)(CO)2 + Si2H6 → Co(CH2CHCH2)(SiH3)2(CO)2", "note": "Its own record has doubts.", "ωB97M-V": 28.1, "PW6B95-D3(BJ)": 25.7, "PBE0-D3(BJ)": 25.9, "r²SCAN-D4": 22.8}, {"member": "Co(CO)2(NO) + Si2H6 → Co(SiH3)2(CO)2(NO)", "note": "Its own record has doubts.", "ωB97M-V": -2.6, "PW6B95-D3(BJ)": -9.5, "PBE0-D3(BJ)": -13.2, "r²SCAN-D4": -31.8}, {"member": "Co(CO)3 + Si2H6 → Co(SiH3)2(CO)3", "note": "Its own record has doubts.", "ωB97M-V": -23.0, "PW6B95-D3(BJ)": -25.1, "PBE0-D3(BJ)": -28.7, "r²SCAN-D4": -46.7}, {"member": "CoH(PF3)3 + Si2H6 → CoH(SiH3)2(PF3)3", "note": "Its own record has doubts.", "ωB97M-V": -23.8, "PW6B95-D3(BJ)": -29.2, "PBE0-D3(BJ)": -31.7, "r²SCAN-D4": -36.2}, {"member": "Cu(acac) + Si2H6 → Cu(SiH3)2(acac) (acac is acetylacetonate, C5H7O2)", "note": "Its own record has doubts.", "ωB97M-V": -74.5, "PW6B95-D3(BJ)": -81.3, "PBE0-D3(BJ)": -86.7, "r²SCAN-D4": -116.7}, {"member": "Cu(hfac) + Si2H6 → Cu(SiH3)2(hfac) (hfac is hexafluoroacetylacetonate, C5HO2F6)", "note": "Its own record has doubts.", "ωB97M-V": -80.2, "PW6B95-D3(BJ)": -86.5, "PBE0-D3(BJ)": -91.4, "r²SCAN-D4": -122.3}, {"member": "CuCp + Si2H6 → Cu(SiH3)2Cp (Cp is cyclopentadienyl, C5H5)", "note": "Its own record has doubts.", "ωB97M-V": -80.9, "PW6B95-D3(BJ)": -91.8, "PBE0-D3(BJ)": -99.0, "r²SCAN-D4": -131.3}, {"member": "Ir(CH2CHCH2)(CO)2 + Si2H6 → Ir(CH2CHCH2)(SiH3)2(CO)2", "note": "Its own record has doubts.", "ωB97M-V": 23.8, "PW6B95-D3(BJ)": 21.4, "PBE0-D3(BJ)": 19.1, "r²SCAN-D4": 23.3}, {"member": "Ir(CH2CHCH2)(CO)3 + Si2H6 → Ir(CH2CHCH2)(SiH3)2(CO)3", "note": "Its own record has doubts.", "ωB97M-V": 66.9, "PW6B95-D3(BJ)": 55.0, "PBE0-D3(BJ)": 59.5, "r²SCAN-D4": 60.8}, {"member": "Ir(Me-amd)(CO)2 + Si2H6 → Ir(Me-amd)(SiH3)2(CO)2 (Me-amd is N,N'-dimethylacetamidinate, C4H9N2)", "note": "Its own record has doubts.", "ωB97M-V": 37.5, "PW6B95-D3(BJ)": 36.0, "PBE0-D3(BJ)": 31.9, "r²SCAN-D4": 34.3}, {"member": "Ir(acac)(CO)2 + Si2H6 → Ir(SiH3)2(acac)(CO)2 (acac is acetylacetonate, C5H7O2)", "note": "Its own record has doubts.", "ωB97M-V": 71.3, "PW6B95-D3(BJ)": 72.5, "PBE0-D3(BJ)": 69.2, "r²SCAN-D4": 69.9}, {"member": "Ir(acac)(cod) + Si2H6 → Ir(SiH3)2(acac)(cod) (acac is acetylacetonate, C5H7O2) (cod is 1,5-cyclooctadiene, C8H12)", "note": "Its own record has doubts.", "ωB97M-V": 37.4, "PW6B95-D3(BJ)": 30.3, "PBE0-D3(BJ)": 35.5, "r²SCAN-D4": 37.5}, {"member": "Ir(hfac)(CO)2 + Si2H6 → Ir(SiH3)2(hfac)(CO)2 (hfac is hexafluoroacetylacetonate, C5HO2F6)", "note": "Its own record has doubts.", "ωB97M-V": 69.8, "PW6B95-D3(BJ)": 71.7, "PBE0-D3(BJ)": 68.4, "r²SCAN-D4": 68.9}, {"member": "IrCl(CO)3 + Si2H6 → Ir(SiH3)2Cl(CO)3", "note": "Its own record has doubts.", "ωB97M-V": 41.3, "PW6B95-D3(BJ)": 38.9, "PBE0-D3(BJ)": 33.7, "r²SCAN-D4": 34.8}, {"member": "IrCl3 + Si2H6 → Ir(SiH3)2Cl3 (IrCl3 as a triplet)", "note": "Its own record has doubts.", "ωB97M-V": -117.9, "PW6B95-D3(BJ)": -122.9, "PBE0-D3(BJ)": -130.9, "r²SCAN-D4": -135.9}, {"member": "IrH(CO)3 + Si2H6 → IrH(SiH3)2(CO)3", "note": "Its own record has doubts.", "ωB97M-V": 14.7, "PW6B95-D3(BJ)": 12.9, "PBE0-D3(BJ)": 7.2, "r²SCAN-D4": 7.0}, {"member": "IrH(PF3)3 + Si2H6 → IrH(SiH3)2(PF3)3", "note": "Its own record has doubts.", "ωB97M-V": -6.3, "PW6B95-D3(BJ)": -11.9, "PBE0-D3(BJ)": -11.2, "r²SCAN-D4": -8.0}, {"member": "Mo(CH2CHCH2)Cp(CO) + Si2H6 → Mo(CH2CHCH2)(SiH3)2Cp(CO) (Cp is cyclopentadienyl, C5H5)", "note": "Its own record has doubts.", "ωB97M-V": -2.8, "PW6B95-D3(BJ)": -16.0, "PBE0-D3(BJ)": -11.6, "r²SCAN-D4": -6.9}, {"member": "Mo(CO)5 + Si2H6 → Mo(SiH3)2(CO)5", "note": "Its own record has doubts.", "ωB97M-V": -15.6, "PW6B95-D3(BJ)": -21.2, "PBE0-D3(BJ)": -19.5, "r²SCAN-D4": -13.2}, {"member": "MoHCp(CO)2 + Si2H6 → MoH(SiH3)2Cp(CO)2 (Cp is cyclopentadienyl, C5H5)", "note": "Its own record has doubts.", "ωB97M-V": -34.7, "PW6B95-D3(BJ)": -45.1, "PBE0-D3(BJ)": -46.0, "r²SCAN-D4": -40.2}, {"member": "NbCp(CO)3 + Si2H6 → Nb(SiH3)2Cp(CO)3 (Cp is cyclopentadienyl, C5H5)", "note": "Its own record has doubts.", "ωB97M-V": -19.0, "PW6B95-D3(BJ)": -35.1, "PBE0-D3(BJ)": -33.9, "r²SCAN-D4": -24.7}, {"member": "Ni(CO)3 + Si2H6 → Ni(SiH3)2(CO)3", "note": "Its own record has doubts.", "ωB97M-V": 12.6, "PW6B95-D3(BJ)": 9.1, "PBE0-D3(BJ)": 6.2, "r²SCAN-D4": 0.5}, {"member": "Pt(CH2CHCH2)2 + Si2H6 → Pt(CH2CHCH2)2(SiH3)2", "note": "Its own record has doubts.", "ωB97M-V": 39.8, "PW6B95-D3(BJ)": 37.4, "PBE0-D3(BJ)": 34.4, "r²SCAN-D4": 35.7}, {"member": "Pt(CH3)2(CO) + Si2H6 → Pt(SiH3)2(CH3)2(CO)", "note": "Its own record has doubts.", "ωB97M-V": -50.9, "PW6B95-D3(BJ)": -51.4, "PBE0-D3(BJ)": -57.7, "r²SCAN-D4": -56.2}, {"member": "Pt(CH3)2(CO)2 + Si2H6 → Pt(SiH3)2(CH3)2(CO)2", "note": "Its own record has doubts.", "ωB97M-V": 82.1, "PW6B95-D3(BJ)": 81.6, "PBE0-D3(BJ)": 79.0, "r²SCAN-D4": 82.6}, {"member": "Pt(CH3)2(cod) + Si2H6 → Pt(SiH3)2(CH3)2(cod) (cod is 1,5-cyclooctadiene, C8H12)", "note": "Its own record has doubts.", "ωB97M-V": 67.7, "PW6B95-D3(BJ)": 61.4, "PBE0-D3(BJ)": 66.2, "r²SCAN-D4": 74.1}, {"member": "Pt(PF3)3 + Si2H6 → Pt(SiH3)2(PF3)3", "note": "Its own record has doubts.", "ωB97M-V": 13.2, "PW6B95-D3(BJ)": 9.6, "PBE0-D3(BJ)": 7.4, "r²SCAN-D4": 11.8}, {"member": "Pt(acac)2 + Si2H6 → Pt(SiH3)2(acac)2 (acac is acetylacetonate, C5H7O2)", "note": "Its own record has doubts.", "ωB97M-V": 102.5, "PW6B95-D3(BJ)": 101.6, "PBE0-D3(BJ)": 100.6, "r²SCAN-D4": 91.2}, {"member": "PtCl2(CO) + Si2H6 → Pt(SiH3)2Cl2(CO)", "note": "Its own record has doubts.", "ωB97M-V": -80.6, "PW6B95-D3(BJ)": -78.4, "PBE0-D3(BJ)": -82.0, "r²SCAN-D4": -77.4}, {"member": "Rh(C2H4)(acac) + Si2H6 → Rh(C2H4)(SiH3)2(acac) (acac is acetylacetonate, C5H7O2)", "note": "Its own record has doubts.", "ωB97M-V": -95.2, "PW6B95-D3(BJ)": -102.8, "PBE0-D3(BJ)": -108.8, "r²SCAN-D4": -125.4}, {"member": "Rh(C2H4)2(acac) + Si2H6 → Rh(C2H4)2(SiH3)2(acac) (acac is acetylacetonate, C5H7O2)", "note": "Its own record has doubts.", "ωB97M-V": 50.1, "PW6B95-D3(BJ)": 43.2, "PBE0-D3(BJ)": 49.5, "r²SCAN-D4": 48.3}, {"member": "Rh(CH2CHCH2)(CO) + Si2H6 → Rh(CH2CHCH2)(SiH3)2(CO)", "note": "Its own record has doubts.", "ωB97M-V": -126.5, "PW6B95-D3(BJ)": -123.3, "PBE0-D3(BJ)": -132.7, "r²SCAN-D4": -141.8}, {"member": "Rh(CH2CHCH2)(CO)2 + Si2H6 → Rh(CH2CHCH2)(SiH3)2(CO)2", "note": "Its own record has doubts.", "ωB97M-V": 27.5, "PW6B95-D3(BJ)": 25.5, "PBE0-D3(BJ)": 24.5, "r²SCAN-D4": 25.8}, {"member": "Rh(Me-amd)(CO)2 + Si2H6 → Rh(Me-amd)(SiH3)2(CO)2 (Me-amd is N,N'-dimethylacetamidinate, C4H9N2)", "note": "Its own record has doubts.", "ωB97M-V": 40.4, "PW6B95-D3(BJ)": 38.4, "PBE0-D3(BJ)": 36.0, "r²SCAN-D4": 36.8}, {"member": "Rh(acac)(cod) + Si2H6 → Rh(SiH3)2(acac)(cod) (acac is acetylacetonate, C5H7O2) (cod is 1,5-cyclooctadiene, C8H12)", "note": "Its own record has doubts.", "ωB97M-V": 42.2, "PW6B95-D3(BJ)": 35.5, "PBE0-D3(BJ)": 42.7, "r²SCAN-D4": 42.1}, {"member": "Rh(hfac)(CO)2 + Si2H6 → Rh(SiH3)2(hfac)(CO)2 (hfac is hexafluoroacetylacetonate, C5HO2F6)", "note": "Its own record has doubts.", "ωB97M-V": 65.9, "PW6B95-D3(BJ)": 66.7, "PBE0-D3(BJ)": 65.2, "r²SCAN-D4": 61.5}, {"member": "RhCl(CO)2 + Si2H6 → Rh(SiH3)2Cl(CO)2", "note": "Its own record has doubts.", "ωB97M-V": -74.0, "PW6B95-D3(BJ)": -75.2, "PBE0-D3(BJ)": -78.2, "r²SCAN-D4": -80.1}, {"member": "RhCl(PF3)2 + Si2H6 → Rh(SiH3)2Cl(PF3)2", "note": "Its own record has doubts.", "ωB97M-V": -86.2, "PW6B95-D3(BJ)": -89.1, "PBE0-D3(BJ)": -93.4, "r²SCAN-D4": -93.1}, {"member": "RhH(CO)3 + Si2H6 → RhH(SiH3)2(CO)3", "note": "Its own record has doubts.", "ωB97M-V": 17.1, "PW6B95-D3(BJ)": 16.0, "PBE0-D3(BJ)": 11.8, "r²SCAN-D4": 8.2}, {"member": "RhH(PF3)3 + Si2H6 → RhH(SiH3)2(PF3)3", "note": "Its own record has doubts.", "ωB97M-V": -2.2, "PW6B95-D3(BJ)": -6.5, "PBE0-D3(BJ)": -7.0, "r²SCAN-D4": -6.8}, {"member": "Ru(C2H5)Cp(CO) + Si2H6 → Ru(C2H5)(SiH3)2Cp(CO) (Cp is cyclopentadienyl, C5H5)", "note": "Its own record has doubts.", "ωB97M-V": 44.7, "PW6B95-D3(BJ)": 38.9, "PBE0-D3(BJ)": 38.1, "r²SCAN-D4": 38.2}, {"member": "Ru(CH2CHCH2)2 + Si2H6 → Ru(CH2CHCH2)2(SiH3)2", "note": "Its own record has doubts.", "ωB97M-V": -131.0, "PW6B95-D3(BJ)": -125.9, "PBE0-D3(BJ)": -129.2, "r²SCAN-D4": -132.3}, {"member": "Ru(CH2CHCHCH2)(CO)2 + Si2H6 → Ru(CH2CHCHCH2)(SiH3)2(CO)2", "note": "Its own record has doubts.", "ωB97M-V": -23.5, "PW6B95-D3(BJ)": -26.7, "PBE0-D3(BJ)": -30.2, "r²SCAN-D4": -27.5}, {"member": "Ru(CO)4 + Si2H6 → Ru(SiH3)2(CO)4", "note": "Its own record has doubts.", "ωB97M-V": -17.2, "PW6B95-D3(BJ)": -17.6, "PBE0-D3(BJ)": -24.5, "r²SCAN-D4": -19.6}, {"member": "Ru(Me-amd)2(CO) + Si2H6 → Ru(Me-amd)2(SiH3)2(CO) (Me-amd is N,N'-dimethylacetamidinate, C4H9N2)", "note": "Its own record has doubts.", "ωB97M-V": -24.1, "PW6B95-D3(BJ)": -27.1, "PBE0-D3(BJ)": -20.1, "r²SCAN-D4": -15.6}, {"member": "Ru(acac)2(CO) + Si2H6 → Ru(SiH3)2(acac)2(CO) (acac is acetylacetonate, C5H7O2)", "note": "Its own record has doubts.", "ωB97M-V": 2.1, "PW6B95-D3(BJ)": 8.3, "PBE0-D3(BJ)": 14.9, "r²SCAN-D4": 4.3}, {"member": "Ru(tmm)(CO)2 + Si2H6 → Ru(SiH3)2(tmm)(CO)2 (tmm is trimethylenemethane, C4H6)", "note": "Its own record has doubts.", "ωB97M-V": -25.2, "PW6B95-D3(BJ)": -28.1, "PBE0-D3(BJ)": -29.5, "r²SCAN-D4": -26.2}, {"member": "RuH2(PF3)3 + Si2H6 → RuH2(SiH3)2(PF3)3", "note": "Its own record has doubts.", "ωB97M-V": -22.5, "PW6B95-D3(BJ)": -24.7, "PBE0-D3(BJ)": -25.3, "r²SCAN-D4": -21.1}, {"member": "TaHCp2 + Si2H6 → TaH(SiH3)2Cp2 (Cp is cyclopentadienyl, C5H5) (TaHCp2 as a triplet)", "note": "Its own record has doubts.", "ωB97M-V": 28.7, "PW6B95-D3(BJ)": 9.8, "PBE0-D3(BJ)": 22.7, "r²SCAN-D4": 28.1}, {"member": "W(CO)5 + Si2H6 → W(SiH3)2(CO)5", "note": "Its own record has doubts.", "ωB97M-V": -22.9, "PW6B95-D3(BJ)": -27.9, "PBE0-D3(BJ)": -26.3, "r²SCAN-D4": -19.4}], "agreement": {"margin": 4.0, "all methods": {"on_each_member's_sign": {"agree": 45, "disagree": 0, "too_close_to_tell": 5}, "on_each_pair's_order": {"agree": 1107, "disagree": 32, "too_close_to_tell": 86}}, "PW6B95-D3(BJ) against ωB97M-V": {"on_each_member's_sign": {"agree": 46, "disagree": 0, "too_close_to_tell": 4}, "on_each_pair's_order": {"agree": 1131, "disagree": 6, "too_close_to_tell": 88}, "mean_difference": -3.94, "mean_absolute_difference_as_percent_of_the_mean_size": 10.4, "mean_absolute_difference_in_changes_between_members_as_percent_of_their_mean_size": 8.1}, "PBE0-D3(BJ) against ωB97M-V": {"on_each_member's_sign": {"agree": 46, "disagree": 0, "too_close_to_tell": 4}, "on_each_pair's_order": {"agree": 1133, "disagree": 8, "too_close_to_tell": 84}, "mean_difference": -5.26, "mean_absolute_difference_as_percent_of_the_mean_size": 13.2, "mean_absolute_difference_in_changes_between_members_as_percent_of_their_mean_size": 8.2}, "r²SCAN-D4 against ωB97M-V": {"on_each_member's_sign": {"agree": 45, "disagree": 0, "too_close_to_tell": 5}, "on_each_pair's_order": {"agree": 1121, "disagree": 16, "too_close_to_tell": 88}, "mean_difference": -7.44, "mean_absolute_difference_as_percent_of_the_mean_size": 18.7, "mean_absolute_difference_in_changes_between_members_as_percent_of_their_mean_size": 18.0}}}]}